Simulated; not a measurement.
{"material": "Pbam PbZrO₃(001) on P-4m2 InGaAs₂(001) [zincblende (100)]", "family": "junctions of semiconductors and insulators", "design": {"substrate": "InGaAs2", "film": "PbZrO3", "fit": 1}, "method": "One abrupt interface between two stoichiometric slabs in vacuum, at 0 K, with the film strained to the substrate. Indices are on the axes of each space group's standard setting. Each crystal was relaxed beforehand in r²SCAN+rVV10 in VASP. The learned potential PET-MAD ranked its faces and endings, and with D3 chose the arrangement, and but for magnetic metals and some other magnets set the film's thinning and inner displacements and each slab's far face, which DFT holds as they are. r²SCAN+rVV10 in our DFT code (PAW, 480 eV, dipole correction) relaxed up to 6 Å on each side of the interface, and the same atoms of each slab alone, for up to three pairs of endings. The values are those of the pair with the highest work of separation less the cost of its two cuts, which is the potential's less what the bare slabs gain in DFT. A further search with PET-MAD and D3 then tried InGaAs₂(001) with endings that keep alternate atoms of a plane, as on a chessboard. Its best pair of endings was relaxed in the same way, with its next if that was within 0.5 J/m², unless the potential put them over 1.5 J/m² behind the first search's best. They're ranked against single points of the first search's leading pair on that build, whose relaxed bare film they use where they share it. In that ranking the cuts' costs are from the bare slabs' DFT energies. Any lead of under 0.4 J/m² then counts as a tie, as does one against a further pair that rests on the cost of a slab whose two faces are unlike. Band edges are those of the unstrained bulk crystals in HSE06, plus any spin–orbit shift, lined up by the atoms' potentials in each slab's middle, and followed to the interface along any field there. The spin–orbit shifts of PbZrO₃ are HSE06's own, on that build. They're how far the whole zone's edges move, against the mean potential, when the coupling is turned on. The spin–orbit shifts of InGaAs₂ are from r²SCAN in VASP.", "check_against_measurements": {"summary": "The valence offsets were compared with published measurements on 103 pairs, whatever face was measured, and the conduction offsets on 40, many of them derived from measured gaps. They were 0.91 and 0.93 eV off (root mean square). Half of the valence offsets were within 0.38 eV, but 19 missed by over 1 eV, and the worst by 3.9 eV. Sorted afterwards, those with a face that is said to be made neutral by a partly filled plane, or with a warning of a field, did no better than predicting no change, and those with a gap of over 6 eV were about 1.2 eV off. The work and the dipole are unchecked. About a fifth of the library was added after this comparison: most of its magnets, ordered alloys and semimetals, every crystal of over 24 atoms, and those with Pr, Nd or a noble gas.", "properties": {"valence offset": {"bar": "missed, with a mean error in a change of 0.92 eV, against a bar of 0.35 and 1.76 for predicting no change", "least_change_taken_as_resolved": "0.95 eV"}, "conduction offset": {"bar": "missed, with a mean error in a change of 0.70 eV, against a bar of 0.35 and 1.42 for predicting no change", "least_change_taken_as_resolved": "0.95 eV"}}}, "warnings": ["Under this face, InGaAs₂'s ordered cell has planes with unlike shares of In and Ga, where a random alloy's are alike. So its bare levels and the values belong to this ordering and ending, and needn't be the alloy's.", "InGaAs₂ is a small ordered cell, which stands for a crystal whose mixed atoms are usually disordered. Its gap and band edges may differ from a random one's by a few tenths of an eV.", "Only those faces of PbZrO₃ that have small cells were tried, so it may have one of lower energy.", "Nothing tests how far the two crystals would react in time, or whether this interface could be grown. Other faces, endings or oxygen contents can give very different values."], "caution": "Some of these results are doubtful; see the notes after them.", "substrate": {"formula": "InGaAs2", "space_group": "P-4m2", "lattice_lengths_A": [4.129, 4.129, 5.929], "face": "(001)", "cells_in_the_ending": 2, "outer_planes_before_relaxing": "Ga, As₂ at 1.4 Å, In₂ at 3.0 Å", "on_the_relaxed_bare_face": "each element's outermost atom lies at a depth of 0.0 Å for Ga, 0.0 Å for As and 1.7 Å for In", "hse06_gap_eV": 0.56, "r2scan_rvv10_gap_without_spin_orbit_coupling_eV": 0.33, "spin_orbit_coupling_included": true, "bare_ionisation_energy_eV": 4.89, "bare_electron_affinity_eV": 4.33}, "film": {"formula": "PbZrO3", "space_group": "Pbam", "lattice_lengths_A": [5.88, 11.804, 8.193], "face": "(001)", "cells_in_the_ending": 1, "outer_planes_before_relaxing": "O₄, Zr₄O₄ at 0.5 Å, Pb₄O₄ at 2.4 Å", "on_the_relaxed_bare_face": "each element's outermost atom lies at a depth of 0.0 Å for O, 0.5 Å for Zr and 2.3 Å for Pb", "note": "The lattice lengths are the unstrained crystal's, and the bare levels the strained film's.", "hse06_gap_eV": 3.46, "r2scan_rvv10_gap_without_spin_orbit_coupling_eV": 3.12, "spin_orbit_coupling_included": true, "bare_ionisation_energy_eV": 5.87, "bare_electron_affinity_eV": 2.41}, "fit": "1 cell of PbZrO₃(001) on 4 of InGaAs₂(001), with [100] along [110], in 68.2 Å² and 184 atoms; the film is strained by −0.7% and −1.1% in the plane and +0.9% along its normal", "values": {"valence_offset_eV": -1.84, "conduction_offset_eV": 1.05, "work_of_separation_J_per_m2": 1.2, "shortest_distance_across_A": 1.88, "interface_dipole_eV": -0.86, "alignment": "straddling (type I), with the lower conduction edge in InGaAs₂ and the higher valence edge in InGaAs₂"}, "standard_errors": {"work_of_separation_J_per_m2": 0.06, "valence_offset_eV": 0.02, "conduction_offset_eV": 0.02, "interface_dipole_eV": 0.2, "shortest_distance_across_A": 0.12}, "definitions": {"valence_offset_eV": "The film's valence edge less the substrate's.", "conduction_offset_eV": "The film's conduction edge less the substrate's.", "work_of_separation_J_per_m2": "The energy to part the interface into two relaxed slabs, with the film still strained.", "shortest_distance_across_A": "The shortest distance between an atom of the substrate and one of the film.", "interface_dipole_eV": "How far joining raises the film's levels against the substrate's, from where a common vacuum level puts them.", "standard_errors": "Rough allowances for tied endings, a field in a slab, charge in r²SCAN's bands or a semimetal's gap on the k-mesh. They aren't statistical, and leave out the method's own error."}, "search": ["the learned potential PET-MAD, with D3's dispersion, relaxed 96 placings of 6 pairs of endings in its first search and 96 more in its further one, and has a work of separation of 1.25 J/m² for the reported placing", "InGaAs₂(001) is made neutral by a partly filled outer plane, and ends, before relaxing and in 2 cells of its face, in Ga, As₂ at 1.4 Å, In₂ at 3.0 Å", "PbZrO₃ ends, before relaxing and in one cell of its face, in O₄, Zr₄O₄ at 0.5 Å, Pb₄O₄ at 2.4 Å", "InGaAs₂'s indices are on its ordered cell's axes, and its (001) is the (100) face of its parent zincblende"], "other_endings": null, "bonding": "shortest distance across 1.88 Å (O–Ga, the film's atom first); contacts within 1.17 times their covalent radii and 0.7 Å of both atoms' shortest: O–Ga 2.9 per nm² at 1.88–1.89 Å, Zr–As 5.9 per nm² at 2.96–2.97 Å", "structure": {"cell_A": [[4.129, 4.129, 0.0], [-8.257, 8.257, 0.0], [0.0, 0.0, 60.48]], "symbols": "Ga As As In In As As Ga Ga As As In In As As Ga Ga As As In In As As Ga Ga As As In In As As Ga Ga As As In In As As Ga Ga As As In In As As Ga Ga As As In In As As Ga Ga As As In In As As Ga Pb Pb Pb Pb O O O O O O O O Zr Zr Zr Zr O O O O Pb Pb Pb Pb O O O O O O O O Zr Zr Zr Zr O O O O Pb Pb Pb Pb O O O O O O O O Zr Zr Zr Zr O O O O Pb Pb Pb Pb O O O O O O O O Zr Zr Zr Zr O O O O Pb Pb Pb Pb O O O O O O O O Zr Zr Zr Zr O O O O Pb Pb Pb Pb O O O O O O O O Zr Zr Zr Zr O O O O", "substrate_atoms": 64, "positions_from_the_learned_potential_A": [[-2.06, 6.19, 6.75], [2.06, 4.36, 6.78], [-2.07, 3.89, 6.78], [-4.13, 12.38, 8.47], [-0.0, 4.12, 8.47], [0.0, 6.19, 10.09], [-0.0, 2.06, 10.09], [-2.06, 6.19, 11.44], [-2.06, 2.06, 11.44], [2.06, 4.13, 12.81], [-2.06, 4.13, 12.81], [0.0, 0.0, 14.41], [0.0, 4.13, 14.41], [0.0, 6.19, 16.01], [0.0, 2.06, 16.01], [-2.06, 6.19, 17.37], [-2.06, 2.06, 17.37], [2.06, 4.13, 18.74], [-2.06, 4.13, 18.74], [0.0, 0.0, 20.34], [0.0, 4.13, 20.34], [0.0, 6.19, 21.94], [0.0, 2.06, 21.94], [-2.06, 6.19, 23.3], [-2.06, 2.06, 23.3], [2.05, 4.14, 24.66], [-2.05, 4.12, 24.66], [4.12, 4.13, 26.24], [0.0, 4.13, 26.28], [-0.24, 6.22, 27.88], [0.24, 2.04, 27.88], [-2.07, 2.07, 28.45], [-6.19, 10.32, 6.75], [-2.07, 8.48, 6.78], [-6.19, 8.02, 6.78], [-0.0, 8.25, 8.47], [-4.13, 8.25, 8.47], [-4.12, 10.32, 10.09], [-4.13, 6.19, 10.09], [2.06, 2.06, 11.44], [-6.19, 6.19, 11.44], [-2.06, 8.26, 12.81], [-6.19, 8.26, 12.81], [-4.13, 4.13, 14.41], [-4.13, 8.26, 14.41], [-4.13, 10.32, 16.01], [-4.13, 6.19, 16.01], [2.06, 2.06, 17.37], [-6.19, 6.19, 17.37], [-2.06, 8.26, 18.74], [-6.19, 8.26, 18.74], [-4.13, 4.13, 20.34], [-4.13, 8.26, 20.34], [-4.13, 10.32, 21.94], [-4.13, 6.19, 21.94], [2.06, 2.06, 23.3], [-6.19, 6.19, 23.3], [-2.07, 8.27, 24.66], [-6.18, 8.25, 24.66], [-4.13, 4.13, 26.24], [-4.13, 8.26, 26.28], [-4.37, 10.34, 27.87], [-3.88, 6.17, 27.88], [-2.06, 10.32, 28.43], [1.99, 3.69, 53.38], [-1.68, 4.67, 53.73], [-6.64, 8.2, 53.38], [-1.54, 8.65, 53.73], [-0.68, 6.62, 53.24], [0.49, 1.9, 53.41], [-3.71, 5.52, 53.24], [-4.3, 10.81, 53.41], [-0.46, 4.16, 51.81], [-2.05, 9.87, 51.81], [-4.49, 8.22, 51.57], [2.02, 5.85, 51.57], [-4.09, 6.21, 51.29], [-4.12, 10.22, 51.43], [-0.12, 2.09, 51.43], [0.01, 6.24, 51.29], [-2.13, 6.24, 50.78], [2.11, 2.62, 51.3], [-7.72, 8.31, 51.3], [0.04, 8.2, 50.78], [1.98, 3.95, 49.29], [-1.95, 4.32, 49.29], [-6.38, 8.18, 49.29], [-1.89, 8.38, 49.29], [0.12, 5.67, 49.27], [0.03, 2.44, 49.36], [-4.67, 6.32, 49.27], [-3.76, 10.36, 49.36], [2.1, 2.3, 47.5], [-2.09, 5.97, 47.5], [-0.23, 8.24, 47.49], [-8.03, 8.3, 47.5], [-4.15, 10.3, 47.23], [-4.1, 6.23, 47.23], [0.04, 6.23, 47.23], [-0.03, 2.05, 47.23], [-4.13, 8.27, 47.06], [-2.06, 2.07, 47.05], [0.0, 4.14, 46.84], [-6.19, 6.21, 46.84], [1.86, 3.96, 45.17], [-1.86, 4.31, 45.17], [-6.34, 8.05, 45.17], [-1.91, 8.47, 45.17], [-0.37, 6.36, 45.17], [0.37, 1.92, 45.17], [-3.96, 5.86, 45.17], [-4.29, 10.68, 45.17], [-0.0, 4.14, 43.5], [-6.19, 6.21, 43.5], [-4.13, 8.27, 43.28], [-2.06, 2.07, 43.29], [-4.1, 6.23, 43.11], [-4.15, 10.31, 43.11], [-0.03, 2.05, 43.11], [0.04, 6.23, 43.11], [-2.09, 5.97, 42.84], [2.1, 2.31, 42.84], [-8.02, 8.3, 42.84], [-0.23, 8.24, 42.85], [1.95, 3.94, 41.04], [-1.94, 4.34, 41.04], [-6.37, 8.13, 41.04], [-1.88, 8.4, 41.04], [0.05, 5.75, 41.04], [-0.05, 2.53, 41.04], [-4.59, 6.24, 41.04], [-3.67, 10.29, 41.04], [2.1, 2.3, 39.24], [-2.09, 5.97, 39.24], [-0.23, 8.24, 39.23], [-8.03, 8.3, 39.23], [-4.15, 10.3, 38.97], [-4.1, 6.23, 38.97], [0.04, 6.23, 38.97], [-0.03, 2.05, 38.97], [-4.13, 8.27, 38.8], [-2.06, 2.07, 38.78], [0.0, 4.14, 38.58], [-6.19, 6.21, 38.58], [1.86, 3.96, 36.91], [-1.86, 4.31, 36.91], [-6.34, 8.05, 36.91], [-1.91, 8.47, 36.91], [-0.37, 6.36, 36.91], [0.37, 1.92, 36.91], [-3.96, 5.86, 36.91], [-4.29, 10.68, 36.91], [-0.0, 4.14, 35.24], [-6.19, 6.21, 35.24], [-4.12, 8.27, 35.04], [-2.06, 2.07, 35.16], [-4.09, 6.24, 34.85], [-4.17, 10.31, 34.85], [-0.04, 2.06, 34.86], [0.03, 6.22, 34.86], [-2.08, 6.03, 34.51], [2.08, 2.25, 34.51], [-8.09, 8.28, 34.59], [-0.16, 8.25, 34.59], [2.12, 4.1, 32.69], [-2.16, 4.16, 32.72], [-6.37, 8.2, 32.77], [-1.9, 8.34, 32.78], [0.36, 6.03, 32.79], [-0.35, 2.25, 32.79], [-4.59, 6.28, 32.78], [-3.66, 10.25, 32.78], [2.08, 2.12, 31.13], [-2.08, 6.13, 31.13], [-0.04, 8.26, 31.09], [-8.23, 8.28, 31.09], [-4.17, 10.28, 30.81], [-4.09, 6.26, 30.81], [-0.06, 6.16, 30.81], [0.05, 2.12, 30.81], [-4.12, 8.27, 30.78], [-2.06, 2.09, 30.34], [0.04, 4.14, 30.77], [-6.19, 6.2, 30.31]], "relaxed_positions_A": [[-2.06, 6.19, 6.75], [2.06, 4.36, 6.78], [-2.07, 3.89, 6.78], [-4.13, 12.38, 8.47], [-0.0, 4.12, 8.47], [0.0, 6.19, 10.09], [-0.0, 2.06, 10.09], [-2.06, 6.19, 11.44], [-2.06, 2.06, 11.44], [2.06, 4.13, 12.81], [-2.06, 4.13, 12.81], [0.0, 0.0, 14.41], [0.0, 4.13, 14.41], [0.0, 6.19, 16.01], [0.0, 2.06, 16.01], [-2.06, 6.19, 17.37], [-2.06, 2.06, 17.37], [2.06, 4.13, 18.74], [-2.06, 4.13, 18.74], [0.0, 0.0, 20.34], [0.0, 4.13, 20.34], [0.0, 6.19, 21.94], [0.0, 2.06, 21.94], [-2.06, 6.19, 23.3], [-2.06, 2.06, 23.3], [2.05, 4.14, 24.66], [-2.05, 4.12, 24.66], [4.12, 4.13, 26.24], [0.0, 4.13, 26.27], [-0.23, 6.21, 27.88], [0.23, 2.05, 27.88], [-2.06, 2.07, 28.47], [-6.19, 10.32, 6.75], [-2.07, 8.48, 6.78], [-6.19, 8.02, 6.78], [-0.0, 8.25, 8.47], [-4.13, 8.25, 8.47], [-4.12, 10.32, 10.09], [-4.13, 6.19, 10.09], [2.06, 2.06, 11.44], [-6.19, 6.19, 11.44], [-2.06, 8.26, 12.81], [-6.19, 8.26, 12.81], [-4.13, 4.13, 14.41], [-4.13, 8.26, 14.41], [-4.13, 10.32, 16.01], [-4.13, 6.19, 16.01], [2.06, 2.06, 17.37], [-6.19, 6.19, 17.37], [-2.06, 8.26, 18.74], [-6.19, 8.26, 18.74], [-4.13, 4.13, 20.34], [-4.13, 8.26, 20.34], [-4.13, 10.32, 21.94], [-4.13, 6.19, 21.94], [2.06, 2.06, 23.3], [-6.19, 6.19, 23.3], [-2.07, 8.27, 24.66], [-6.19, 8.25, 24.66], [-4.13, 4.13, 26.24], [-4.13, 8.26, 26.27], [-4.37, 10.34, 27.88], [-3.89, 6.18, 27.88], [-2.06, 10.33, 28.44], [1.99, 3.69, 53.41], [-1.69, 4.67, 53.75], [-6.64, 8.2, 53.41], [-1.54, 8.65, 53.75], [-0.69, 6.62, 53.26], [0.49, 1.9, 53.43], [-3.72, 5.52, 53.27], [-4.31, 10.81, 53.43], [-0.46, 4.16, 51.84], [-2.05, 9.87, 51.83], [-4.49, 8.22, 51.59], [2.01, 5.85, 51.59], [-4.09, 6.2, 51.32], [-4.12, 10.21, 51.46], [-0.12, 2.09, 51.45], [0.0, 6.24, 51.32], [-2.13, 6.24, 50.8], [2.1, 2.62, 51.32], [-7.72, 8.31, 51.32], [0.03, 8.2, 50.8], [1.97, 3.95, 49.31], [-1.95, 4.32, 49.32], [-6.38, 8.17, 49.31], [-1.89, 8.38, 49.32], [0.12, 5.67, 49.3], [0.03, 2.44, 49.38], [-4.67, 6.32, 49.3], [-3.77, 10.36, 49.38], [2.09, 2.3, 47.53], [-2.1, 5.97, 47.52], [-0.24, 8.23, 47.52], [-8.03, 8.3, 47.52], [-4.15, 10.3, 47.26], [-4.1, 6.23, 47.26], [0.03, 6.23, 47.26], [-0.03, 2.05, 47.26], [-4.13, 8.27, 47.09], [-2.07, 2.07, 47.07], [-0.0, 4.14, 46.86], [-6.19, 6.21, 46.87], [1.86, 3.96, 45.19], [-1.86, 4.31, 45.2], [-6.34, 8.05, 45.2], [-1.91, 8.47, 45.2], [-0.37, 6.36, 45.2], [0.37, 1.91, 45.2], [-3.97, 5.86, 45.2], [-4.3, 10.67, 45.2], [-0.01, 4.14, 43.53], [-6.19, 6.2, 43.53], [-4.13, 8.27, 43.3], [-2.07, 2.07, 43.32], [-4.1, 6.23, 43.13], [-4.15, 10.3, 43.13], [-0.03, 2.05, 43.13], [0.03, 6.23, 43.13], [-2.1, 5.97, 42.87], [2.09, 2.31, 42.87], [-8.03, 8.3, 42.87], [-0.24, 8.23, 42.87], [1.94, 3.94, 41.06], [-1.94, 4.34, 41.07], [-6.37, 8.13, 41.06], [-1.89, 8.39, 41.07], [0.05, 5.75, 41.06], [-0.05, 2.53, 41.06], [-4.59, 6.24, 41.06], [-3.67, 10.29, 41.06], [2.09, 2.3, 39.26], [-2.1, 5.97, 39.26], [-0.24, 8.23, 39.25], [-8.03, 8.3, 39.26], [-4.15, 10.3, 38.99], [-4.1, 6.23, 38.99], [0.03, 6.23, 38.99], [-0.03, 2.05, 38.99], [-4.13, 8.27, 38.82], [-2.07, 2.07, 38.81], [-0.0, 4.14, 38.6], [-6.19, 6.21, 38.6], [1.86, 3.96, 36.93], [-1.86, 4.31, 36.93], [-6.34, 8.05, 36.93], [-1.91, 8.47, 36.93], [-0.37, 6.36, 36.93], [0.37, 1.91, 36.93], [-3.97, 5.86, 36.93], [-4.3, 10.67, 36.93], [-0.01, 4.14, 35.26], [-6.19, 6.2, 35.26], [-4.13, 8.27, 35.06], [-2.07, 2.07, 35.17], [-4.1, 6.23, 34.88], [-4.17, 10.31, 34.88], [-0.04, 2.06, 34.88], [0.03, 6.22, 34.88], [-2.08, 6.02, 34.53], [2.08, 2.26, 34.53], [-8.08, 8.28, 34.61], [-0.17, 8.25, 34.61], [2.11, 4.1, 32.72], [-2.14, 4.17, 32.75], [-6.37, 8.21, 32.8], [-1.9, 8.32, 32.8], [0.33, 6.01, 32.81], [-0.33, 2.28, 32.81], [-4.6, 6.28, 32.81], [-3.66, 10.25, 32.81], [2.08, 2.12, 31.16], [-2.08, 6.13, 31.16], [-0.05, 8.26, 31.11], [-8.23, 8.28, 31.11], [-4.16, 10.28, 30.84], [-4.09, 6.25, 30.84], [-0.06, 6.16, 30.83], [0.05, 2.11, 30.83], [-4.11, 8.27, 30.8], [-2.06, 2.1, 30.36], [0.04, 4.14, 30.76], [-6.19, 6.21, 30.32]], "largest_force_eV_per_A": 0.064}, "notes_on_the_results": {"warnings": ["InGaAs₂'s bare levels, and so the dipole, are those of its partly filled plane, and may be far from a real surface's. So may the line-up, where the crystals hardly bond.", "Alone, the slab of InGaAs₂ has rearranged, moving an atom of Ga by 1.2 Å, much as in the joined cell. Its bare levels are that slab's, and the work is measured against it.", "Another arrangement ties with the reported one, so its values could have come first.", "The comparison with measurements had no search of the whole zone, and took every spin–orbit shift from r²SCAN, so it doesn't test how the edges of PbZrO₃ are found here."], "why_null": "Values of other_endings that aren't known to be sound are left out."}, "run_times": ["structure search with the learned potential PET-MAD and D3 (184 atoms): 661 s on 16 vCPUs (AMD EPYC).", "r²SCAN+rVV10 potentials and edges of a bulk crystal in our DFT code, 2 runs (4 to 40 atoms): 6 to 16 s each on 16 vCPUs (AMD EPYC, Intel Xeon).", "HSE06 band edges of a bulk crystal in our DFT code (4 atoms): 7 s on 16 vCPUs (AMD EPYC).", "HSE06 band edges of a bulk crystal in our DFT code (40 atoms): 50 s on 60 vCPUs (AMD EPYC).", "r²SCAN+rVV10 relaxation of a slab in our DFT code, 7 runs (64 to 184 atoms): 62 to 657 s each on 16 vCPUs (AMD EPYC).", "r²SCAN+rVV10 single point of a slab in our DFT code, 7 runs (64 to 184 atoms): 30 to 365 s each on 16 vCPUs (AMD EPYC).", "structure search with the learned potential PET-MAD and D3 (184 atoms): 734 s on 16 vCPUs (Intel Xeon).", "r²SCAN+rVV10 single point of a slab in our DFT code, 5 runs (120 to 184 atoms): 61 to 350 s each on 16 vCPUs (AMD EPYC, Intel Xeon).", "r²SCAN+rVV10 single point of a slab in our DFT code, 3 runs (64 atoms): 112 to 283 s each on 8 vCPUs (Intel Xeon).", "potentials and band edges of a bulk crystal in our DFT code, in r²SCAN+rVV10, 2 runs (4 to 40 atoms): 8 to 10 s each on 16 vCPUs (AMD EPYC, Intel Xeon).", "r²SCAN+rVV10 relaxation of a slab in our DFT code, 2 runs (184 atoms): 497 to 1,649 s each on 32 vCPUs (AMD EPYC, Intel Xeon).", "r²SCAN+rVV10 relaxation of a slab in our DFT code, 3 runs (64 to 120 atoms): 82 to 153 s each on 16 vCPUs (AMD EPYC, Intel Xeon).", "energies of bare slabs, with their faces cut and relaxed, in the learned potential PET-MAD with D3, 2 runs (64 to 120 atoms): 25 to 100 s each on 4 vCPUs (AMD EPYC, Intel Xeon).", "HSE06 band edges of InGaAs₂, at listed points and over the zone, in our DFT code (4 atoms): 11 s on 16 vCPUs (Intel Xeon).", "HSE06 band edges of PbZrO₃, at listed points and over the zone, in our DFT code (40 atoms): 43 s on 16 vCPUs (AMD EPYC).", "HSE06 band edges of PbZrO₃ over the zone, without and with spin–orbit coupling, each started from r²SCAN, in our DFT code (40 atoms): 4,002 s on 16 vCPUs (Intel Xeon)."]}